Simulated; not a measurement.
{"reaction": "Rh(Me-amd)(CO) + SiH2Cl2 → RhH(Me-amd)(SiHCl2)(CO)", "what": "Oxidative addition in the gas: the metal inserts into the Si–H bond of SiH2Cl2.", "abbreviations": {"Me-amd": "N,N'-dimethylacetamidinate, C4H9N2"}, "about": "One reaction of two uncharged molecules in the gas. The first is a precursor for atomic layer or chemical vapour deposition, a fragment of one or the product of its earlier exchanges, and the other a co-reactant, etchant, by-product or radical that it may meet. Such reactions run where doses overlap, and are only analogues of those on a surface. The reaction was listed by rule, so the same pair may react faster in another way, and its molecules may never have been made. Each is taken as a monomer, though some, such as BH3 and many of Al's, dimerise. Formulas show which atoms are joined, and no multiple bonds.", "method": {"program": "PySCF 2.15.1, in Gaussian basis sets with density fitting. Elements beyond Kr have scalar-relativistic core potentials, and lighter ones no relativity.", "search": "The learned potential OrbMol-v2 searched each molecule's shapes, conformers and spins. It sought the path from random guesses with the bonds half made, and by drawing the free molecules together, and followed each saddle down on both sides. Isomers of one complex are taken to interconvert freely.", "structures": "The lowest few forms of each molecule and the lowest path's saddles were relaxed in ωB97X-D3(BJ), in def2-TZVP with def2-SVP on C and H. So were that path's intermediates, and the reactants' complex and the deepest one where the potential binds them by over 34 kJ/mol, in one whole spin. That functional also gave the harmonic vibrations (by finite differences), the dipoles, the Mayer bond orders and the Hirshfeld charges, whose free atoms are spherical, spin-restricted Hartree–Fock ones.", "energies": "Single points on those structures in def2-TZVPD, with no counterpoise correction. ωB97M-V is the main method, and each molecule has the spin that is lowest in it. Open shells are unrestricted, and so is a singlet saddle, pair's complex or molecule with a partly filled d shell, where ωB97X-D3(BJ) finds that lower. Those states were tested for stability only in that functional, from which the others start. The d⁰ molecules of Cr, Ru and Os were tested too, unless a doubt says otherwise, but are taken as open shells only where all four functionals prefer that by 8 kJ/mol or more, since exact exchange favours it. Other singlet molecules are restricted and untested. r²SCAN has no exact exchange, and usually puts barriers too low. Spin–orbit coupling is left out, but for the levels of free O, OH and halogen atoms, which are from separate first-order PBE0 runs in our DFT code.", "thermal_terms": "Ideal gases at 1 bar, of rigid rotors with unscaled harmonic vibrations, each in one conformer. The entropy of modes under about 100 cm⁻¹ is damped by Grimme's formula. All the methods share these terms.", "rates": "Transition-state theory from the free reactants over each saddle, with Eckart's tunnelling. That is in series with their meeting, as hard spheres 5 Å across, and with the products' parting, by detailed balance with such a meeting (or for a single product, with its falling apart at kT/h). They're forward rates, in the limit of high pressure, with any complex in a steady state. An error of 10 kJ/mol changes one eightfold at 300 °C. The shared entropies' error can be tenfold too, and isn't in the spread."}, "known_errors": ["Against measurements on small molecules, ωB97M-V missed three of our five marks. Its reaction enthalpies are off by 7 kJ/mol on average (8%) in 27 cases with no transition metal, which passed, and by 20 (24%) in 14 with one, which missed. Its 16 rates of abstraction are off threefold on average, which passed. Its 12 other rates are off twentyfold, and their changes between like cases by 106%, which missed. The worst are its only two of transition metals: Ti(NMe2)4 with NH3 is ten million times too slow, for no known reason, and Fe(CO)4 with H2, which changes spin, 20,000 times too fast. Its 20 activation energies are off by 7 kJ/mol (42%), which missed. In that order CCSD(T), which lacks that Ti case, is off by 6%, 16%, elevenfold, eightfold and 21%. Four more cases have no calculated rate. Nearly all the rates are of silanes and germanes, and none is of Mo, W, Ru, Rh or Ir, nor of an exchange between centres, a silylation, an addition to an oxo or a transfer of O.", "In 47 random cases with a rate, most of them small, a separate search from other random starts gave one over ten times higher in 1 (2%), by 300,000 times, and over ten times lower in 2.", "DFT refines only the potential's lowest saddle for a stage, unless that fails. "], "molecules": {"Rh(Me-amd)(CO)": {"spin": "singlet", "charges_e": ["Rh +0.21"], "dipole_D": 3.71, "symmetry_number": 1}, "SiH2Cl2": {"spin": "singlet", "reacting_bonds": ["Si–H 1.47 Å, order 0.94"], "charges_e": ["Si +0.35"], "dipole_D": 1.23, "symmetry_number": 2}, "RhH(Me-amd)(SiHCl2)(CO)": {"spin": "singlet", "reacting_bonds": ["Rh–Si 2.22 Å, order 1.04", "Rh–H 1.58 Å, order 0.70"], "charges_e": ["Rh +0.26"], "dipole_D": 3.89, "symmetry_number": 1}}, "the_parted_bond_in_the_product": "Si–H 2.00 Å, order 0.26", "reaction_enthalpy_at_298_K_kJ_mol": {"ωB97M-V": -182.5, "PW6B95-D3(BJ)": -175.8, "PBE0-D3(BJ)": -189.0, "r²SCAN-D4": -202.9, "range": "27.1 kJ/mol, 14% of their mean size", "signs": "agree"}, "of_which_zero_point_kJ_mol": 4.9, "reaction_entropy_at_298_K_J_mol_K": -190.0, "ωB97M-V_reaction_free_energy_at_1_bar_kJ_mol": {"100 °C": -110.9, "200 °C": -91.2, "300 °C": -71.6, "400 °C": -52.1}, "paths": [{"whole_spin": "singlet", "tries": 80, "path": "The lowest found. A lower one may exist.", "stages": [{"no_barrier": "On the potential the free reactants can fall together into the product with no barrier. ωB97X-D3(BJ) single points at 24 places on that approach, from +4 to -207 kJ/mol over those molecules in their lowest spins, show none over 4 kJ/mol, though one between two of them wouldn't show, and that functional and basis tend to bind more than ωB97M-V does."}], "lowest_complexes_found": [{"what": "the reactants' complex", "enthalpy_over_the_free_reactants_at_298_K_kJ_mol": {"ωB97M-V": -87.9, "PW6B95-D3(BJ)": -92.8, "PBE0-D3(BJ)": -98.2, "r²SCAN-D4": -106.6, "range": "18.7 kJ/mol, 19% of their mean size", "signs": "agree"}, "entropy_at_298_K_J_mol_K": -174.5, "parting": ["Si–H 1.47 Å, order 0.93"], "forming": ["Rh–Si 2.56 Å, order 0.49", "Rh–H 2.84 Å, order 0.03"], "other_bonds_between_the_two": ["Rh–Cl 2.39 Å, order 0.47"], "charge_on_the_first_reactants_atoms_e": 0.09}]}], "rates": {"no_saddle": "The methods enter only by the reaction's free energy, so their agreement says nothing of the rate's error.", "°C": [100, 200, 300, 400], "log10_rate_constant_cm3_per_molecule_and_s": {"hard spheres": [-9.6, -9.5, -9.5, -9.4]}, "ωB97M-V_log10_chance_per_collision": [0.0, 0.0, 0.0, 0.0], "ωB97M-V_limited_at_300_°C_by": "the reactants' meeting, so this is only a ceiling, and the need to line up can make the real rate far lower"}, "doubts": ["A single product has to lose its energy in collisions, so at a reactor's low pressure the rate can be far lower, or the product may fall apart in another way."], "run_times": ["search over shapes, conformers and spins, with the learned potential OrbMol-v2, 3 runs (5 to 23 atoms): 13 to 213 s each on 4 vCPUs (AMD EPYC, Intel Xeon).", "ωB97X-D3(BJ) relaxations and vibrations, and single points in four functionals, in PySCF (18 atoms): 2,462 s on 8 vCPUs (AMD EPYC).", "ωB97X-D3(BJ) relaxations and vibrations, and single points in four functionals, in PySCF (5 atoms): 66 s on 4 vCPUs (AMD EPYC).", "ωB97X-D3(BJ) relaxations and vibrations, and single points in four functionals, in PySCF (23 atoms): 4,951 s on 16 vCPUs (AMD EPYC).", "search for a reaction's path, with the learned potential OrbMol-v2 (23 atoms): 1,250 s on 16 vCPUs (AMD EPYC).", "ωB97X-D3(BJ) single points along a path, in PySCF (23 atoms): 1,569 s on 16 vCPUs (AMD EPYC).", "ωB97X-D3(BJ) relaxation of a complex, its vibrations, and single points in four functionals, in PySCF (23 atoms): 4,096 s on 16 vCPUs (AMD EPYC)."]}